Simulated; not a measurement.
{"property": "wetting of a surface by a metal: the energies of its first pseudomorphic layers", "metal": "Zn", "substrate": "Cu(111)", "series": ["Whole layers on Cu(111), by the metal", "Whole layers of Zn, by the substrate"], "slab": "The slab was cut from the bulk crystal, and its lowest 2 atoms are held. Its cell has 8 atoms.", "method": "Plane-wave PAW DFT, with a dipole correction, a 19×19 k-mesh and 0.15 eV of Gaussian smearing, from which the energies are extrapolated to none. r²SCAN+rVV10 (cutoff 450 eV) chose the structures. PBEsol (420 eV), rev-vdW-DF2 (420 eV) and RPBE (420 eV) relaxed those again wherever they give a value, with no wider search. Each of these has its own lattice constant. In the DFT code each final energy had a search for lower electronic states with collinear spins, which doesn't try every magnetic order. There is no spin–orbit, zero-point or thermal term, and no vibrations were calculated. The free atom is in each method's lowest state, which needn't be the real atom's.", "search": "Each layer has one atom in the face's smallest cell. It was relaxed from each deep hollow of the best stack so far. Each method then relaxed the best again from a shifted start with no symmetry, while the other places may be saddles. The buried layer began as the first, with its atom and the substrate's top one swapped. The face's smallest cell allows nothing with a longer period, such as a slightly denser or looser layer, a dislocation, a ripple, or an alloy or antiferromagnetic order within a layer, any of which could lie lower. The clean face is unreconstructed too, which favours wetting where the real one reconstructs.", "definitions": "A layer's energy is the best stack's with it less the best without it, for each atom, over the unstrained bulk metal. If the first is negative, a whole layer is lower than large islands on this bare surface, so the metal wets it in equilibrium. If it's positive, this pseudomorphic layer alone doesn't wet.", "known_errors": "This method missed our own mark against measurements. In r²SCAN+rVV10 the first layer's sign gave the observed growth in 29 of 35 pairs, and wrongly said 'wets' in 1 and 'does not wet' in 5, while guessing that metals alone are wetted gets 29. Most of the latter misses are cobalt's. Real growth needn't be in equilibrium, and no nitride or carbide was among those pairs. On twelve of their own faces, metals' layers, which should be zero, were within 0.04 eV of it (about 1% of their cohesive energies). The smallest cell can hold a layer that isn't stable. Growing a stack layer by layer can miss a lower one. ", "layers'_energies_over_the_bulk_metal_eV": {"layer 1": {"r²SCAN+rVV10": -0.38, "PBEsol": -0.36, "rev-vdW-DF2": -0.32, "RPBE": -0.29}, "layer 2": {"r²SCAN+rVV10": -0.08, "PBEsol": -0.08, "rev-vdW-DF2": -0.07, "RPBE": -0.07}, "layer 3": {"r²SCAN+rVV10": 0.04, "PBEsol": 0.04, "rev-vdW-DF2": 0.06, "RPBE": 0.05}}, "agreement_on_the_sign": {"layer 1": "all 4 methods agree", "layer 2": "all 4 methods agree", "layer 3": "too close to tell, as a value is within 0.04 eV of zero"}, "first_layer's_change_of_the_surface_energy_J_per_m2": {"r²SCAN+rVV10": -1.11, "PBEsol": -1.05, "rev-vdW-DF2": -0.91, "RPBE": -0.78}, "first_layer's_binding_against_free_atoms_eV": {"r²SCAN+rVV10": 2.07, "PBEsol": 1.94, "rev-vdW-DF2": 1.43, "RPBE": 1.03}, "first_layer_buried_under_the_substrate's_top_layer_over_lying_on_it_eV": {"r²SCAN+rVV10": 0.32, "PBEsol": 0.3, "rev-vdW-DF2": 0.28, "RPBE": 0.25}, "free_atom's_unpaired_electrons": {"r²SCAN+rVV10": 0.0, "PBEsol": 0.0, "rev-vdW-DF2": 0.0, "RPBE": 0.0}, "bulk_metal_cohesive_energy_eV": {"r²SCAN+rVV10": 1.69, "PBEsol": 1.58, "rev-vdW-DF2": 1.1, "RPBE": 0.74}, "in_r²SCAN+rVV10": {"surface_cell_ang": [[2.518, 0.0], [1.259, 2.18]], "bulk_metal": "hcp, with a = 2.594 Å and c = 4.880 Å", "principal_strains_of_the_layers_percent": {"against its own hcp (0001)": [-3.0, -3.0]}, "clean_slab": {"work_function_eV": 4.95}, "with 1 layer": {"neighbours_beneath_from_the_first_layer_up": ["3 Cu at 2.66 Å, and straight above Cu at a depth of 4.28 Å"], "top_layer's_other_places_over_this_one_eV": {"3 Cu at 2.66 Å, and straight above Cu at a depth of 6.35 Å": 0.01}, "bader_charges_from_the_first_layer_up_e": [0.05], "Hirshfeld_moments_from_the_first_layer_up_muB": [0.0], "work_function_eV": 4.62, "atoms_ang": ["Cu 1.259 0.727 2.000", "Cu 2.518 1.454 4.056", "Cu 0.000 0.000 6.107", "Cu 1.259 0.727 8.165", "Cu 2.518 1.454 10.221", "Cu 0.000 0.000 12.280", "Cu 1.259 0.727 14.336", "Cu 2.518 1.454 16.392", "Zn 5.036 2.907 18.616"]}, "with 2 layers": {"neighbours_beneath_from_the_first_layer_up": ["3 Cu at 2.60 Å, and straight above Cu at a depth of 4.21 Å", "3 Zn at 2.89 Å, and straight above Cu at a depth of 4.66 Å"], "top_layer's_other_places_over_this_one_eV": {"3 Zn at 2.91 Å, and straight above Cu at a depth of 8.80 Å": 0.01}, "bader_charges_from_the_first_layer_up_e": [0.03, 0.02], "Hirshfeld_moments_from_the_first_layer_up_muB": [0.0, 0.0], "work_function_eV": 4.3, "atoms_ang": ["Cu 1.259 0.727 2.000", "Cu 2.518 1.454 4.056", "Cu -0.001 -0.002 6.107", "Cu 1.257 0.724 8.165", "Cu 2.516 1.449 10.221", "Cu -0.003 -0.005 12.279", "Cu 1.255 0.720 14.336", "Cu 2.514 1.446 16.385", "Zn 5.032 2.900 18.545", "Zn 6.291 3.627 21.048"]}, "with 3 layers": {"neighbours_beneath_from_the_first_layer_up": ["1 Cu at 2.58 Å and 2 Cu at 2.59 Å, and straight above Cu at a depth of 4.18 Å", "3 Zn at 2.78 Å, and straight above Cu at a depth of 4.51 Å", "3 Zn at 2.86 Å, and straight above Zn at a depth of 4.84 Å"], "top_layer's_other_places_over_this_one_eV": {"3 Zn at 2.89 Å, and straight above Cu at a depth of 11.12 Å": 0.02}, "bader_charges_from_the_first_layer_up_e": [0.04, -0.02, 0.02], "Hirshfeld_moments_from_the_first_layer_up_muB": [0.0, 0.0, 0.0], "work_function_eV": 4.17, "atoms_ang": ["Cu 1.259 0.727 2.000", "Cu 2.518 1.454 4.056", "Cu 0.000 0.000 6.108", "Cu 1.260 0.727 8.165", "Cu 2.519 1.454 10.221", "Cu 0.002 0.001 12.279", "Cu 1.261 0.728 14.335", "Cu 2.521 1.455 16.381", "Zn 5.040 2.910 18.518", "Zn 6.300 3.637 20.893", "Zn 8.819 5.091 23.361"]}, "with the buried layer": {"top_atoms_ang": ["Cu 0.000 0.000 12.281", "Cu 1.259 0.727 14.333", "Zn 2.518 1.454 16.469", "Cu 3.779 2.180 18.611"]}}, "run_times": ["r²SCAN+rVV10 relaxation of a bulk metal in the DFT code, 2 runs (1 to 2 atoms): 8 to 10 s each on 8 vCPUs (AMD EPYC).", "r²SCAN+rVV10 relaxation of a clean slab (8 atoms): 64 s on 16 vCPUs (AMD EPYC).", "r²SCAN+rVV10 relaxation of whole layers, with the search for lower states, in the DFT code, 8 runs (9 to 11 atoms): 189 to 321 s each on 8 vCPUs (AMD EPYC).", "r²SCAN+rVV10 relaxation of whole layers from a shifted start, with no symmetry, in the DFT code, 4 runs (9 to 11 atoms): 54 to 91 s each on 8 vCPUs (AMD EPYC).", "PBEsol relaxation of a bulk metal in the DFT code, 2 runs (1 to 2 atoms): 7 to 8 s each on 8 vCPUs (AMD EPYC).", "PBEsol relaxation of a clean slab (8 atoms): 4 s on 16 vCPUs (AMD EPYC).", "PBEsol relaxation of whole layers, with the search for lower states, in the DFT code, 4 runs (9 to 11 atoms): 83 to 232 s each on 8 vCPUs (AMD EPYC).", "PBEsol relaxation of whole layers from a shifted start, with no symmetry, in the DFT code, 4 runs (9 to 11 atoms): 38 to 98 s each on 8 vCPUs (AMD EPYC, Intel Xeon).", "rev-vdW-DF2 relaxation of a bulk metal in the DFT code, 2 runs (1 to 2 atoms): 8 to 12 s each on 8 vCPUs (AMD EPYC).", "rev-vdW-DF2 relaxation of a clean slab (8 atoms): 5 s on 16 vCPUs (AMD EPYC).", "rev-vdW-DF2 relaxation of whole layers, with the search for lower states, in the DFT code, 4 runs (9 to 11 atoms): 127 to 171 s each on 8 vCPUs (AMD EPYC, Intel Xeon).", "rev-vdW-DF2 relaxation of whole layers from a shifted start, with no symmetry, in the DFT code, 4 runs (9 to 11 atoms): 53 to 56 s each on 8 vCPUs (AMD EPYC).", "RPBE relaxation of a bulk metal in the DFT code, 2 runs (1 to 2 atoms): 6 to 8 s each on 8 vCPUs (AMD EPYC).", "RPBE relaxation of a clean slab (8 atoms): 4 s on 16 vCPUs (AMD EPYC).", "RPBE relaxation of whole layers, with the search for lower states, in the DFT code, 4 runs (9 to 11 atoms): 96 to 150 s each on 8 vCPUs (AMD EPYC).", "RPBE relaxation of whole layers from a shifted start, with no symmetry, in the DFT code, 4 runs (9 to 11 atoms): 42 to 105 s each on 8 vCPUs (AMD EPYC).", "r²SCAN+rVV10 single point of a clean slab, with the search for lower states, in the DFT code (8 atoms): 57 s on 16 vCPUs (AMD EPYC).", "r²SCAN+rVV10 states of a free atom in the DFT code (1 atoms): 23 s on 8 vCPUs (AMD EPYC).", "PBEsol single point of a clean slab, with the search for lower states, in the DFT code (8 atoms): 31 s on 16 vCPUs (AMD EPYC).", "PBEsol states of a free atom in the DFT code (1 atoms): 11 s on 8 vCPUs (AMD EPYC).", "rev-vdW-DF2 single point of a clean slab, with the search for lower states, in the DFT code (8 atoms): 34 s on 16 vCPUs (AMD EPYC).", "rev-vdW-DF2 states of a free atom in the DFT code (1 atoms): 14 s on 8 vCPUs (AMD EPYC).", "RPBE single point of a clean slab, with the search for lower states, in the DFT code (8 atoms): 32 s on 16 vCPUs (AMD EPYC).", "RPBE states of a free atom in the DFT code (1 atoms): 7 s on 8 vCPUs (AMD EPYC)."]}